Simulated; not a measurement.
{"formula": "Nb15W", "space_group": "Cmmm", "property": "orbital make-up of the electronic states", "method": {"name": "r²SCAN, with Löwdin's projections of the states", "program": "our DFT code", "known_error": "In our tests on 61 crystals, our DFT code and VASP agreed within 0.05 eV on a centre and 1 point on a share nine times in ten, but another choice of orbitals often changes a share by 10 to 60% of itself, and typically moves a centre by 0.1 eV, or by 0.3 for an early metal's d and 0.7 for a metal's p."}, "notes": ["Our DFT code projects the states on free atoms' orbitals, made orthogonal by Löwdin's method, and our own script averages over energy, so counts and shares are approximate.", "A shell's centre is the mean energy of the middle 80% of its filled states, over all its element's atoms, and its marks are the means around their 10% and 90% points. Its count includes its share of the bonds, so a formally empty shell has one too.", "Energies are from the Fermi level, and states are counted down to −17 eV. A shell may have gaps between its marks, so its centre is a mean and needn't be a level. Weight in a distant band can pull a mark far out, and the centre too.", "Densities of states are of both spins, and are converged to about 5%, except beside narrow peaks and in dips. Those at the Fermi level are averaged over about 0.1 eV, so beside a steep edge they take in its tail.", "The rest of the states lies in shells that aren't named, such as most elements' outer s, or in no orbital, as between the atoms. Most metals' empty p shells aren't projected on, so their neighbours' counts and shares take in part of that weight.", "These states are calculated without spin–orbit coupling, which would split W 5d."], "values": {"filled_shells": {"Nb 4d": {"electrons_per_atom": 4.2, "centre_eV": -1.68, "lower_mark_eV": -3.3, "upper_mark_eV": -0.3}, "W 5d": {"electrons_per_atom": 4.9, "centre_eV": -1.88, "lower_mark_eV": -3.4, "upper_mark_eV": -0.4}}, "states_at_the_fermi_level_per_eV_per_atom": 1.29, "mean_states_per_eV_per_atom_in_ranges_from_the_fermi_level": {"−1.5 to 0 eV": 1.46, "−0.3 to 0 eV": 1.62, "0 to 0.3 eV": 1.11, "0 to 1.5 eV": 0.62}, "shares_at_the_fermi_level_percent": {"Nb 4d": 82, "W 5d": 4, "the rest": 14}, "states_at_the_fermi_level_per_eV_per_atom_of_its_element": {"Nb 4d": 1.13, "W 5d": 0.75}}, "structure": {"cell": {"a": 6.582, "b": 9.308, "c": 9.327}, "sites": [["Nb", "2a", 0, 0, 0], ["Nb", "2b", 0.5, 0, 0], ["Nb", "2c", 0.5, 0, 0.5], ["Nb", "4e", 0.25, 0.25, 0], ["Nb", "4f", 0.25, 0.25, 0.5], ["Nb", "8n", 0, 0.2499, 0.2497], ["Nb", "8o", 0.2474, 0, 0.2554], ["W", "2d", 0, 0, 0.5]], "relaxed_in": "r²SCAN", "starting_structure": "a guess, made by putting other elements into another crystal's structure, and relaxing or resizing it with learned potentials"}, "ground_state": {"method": "r²SCAN", "program": "our DFT code", "energy_above_hull_meV_per_atom": 5, "magnetic_order": "none"}, "notes_on_the_results": {"notes": ["Within 1.5 eV of the Fermi level the density of states, per eV and atom and averaged over about 0.1 eV, is highest (1.97) at the lower end of that range. Within 1.5 eV of the Fermi level it is lowest (0.38) at +0.95 eV."]}, "run_times": {"this_property": ["Our DFT code, r²SCAN single point with density of states (16 atoms, 196 k-points, 1,008-point k-mesh for the density of states): 29 s on 16 vCPUs (AMD EPYC)."]}}